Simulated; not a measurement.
{"reaction": "Ta(CH3)3Cl2 + HCOOH → Ta(HCOO)(CH3)2Cl2 + CH4", "what": "Protolysis in the gas: the HCOO of HCOOH takes the place of CH3 on Ta, and that leaves with its H.", "abbreviations": {"HCOO": "formate"}, "about": "One reaction of two uncharged molecules in the gas. The first is a precursor for atomic layer or chemical vapour deposition, a fragment of one or the product of its earlier exchanges, and the other a co-reactant, etchant, by-product or radical that it may meet. Such reactions run where doses overlap, and are only analogues of those on a surface. The reaction was listed by rule, so the same pair may react faster in another way, and its molecules may never have been made. Each is taken as a monomer, though some, such as BH3 and many of Al's, dimerise. Formulas show which atoms are joined, and no multiple bonds.", "method": {"program": "PySCF 2.15.1, in Gaussian basis sets with density fitting. Elements beyond Kr have scalar-relativistic core potentials, and lighter ones no relativity.", "search": "The learned potential OrbMol-v2 searched each molecule's shapes, conformers and spins. It sought the path from random guesses with the bonds half made, and by drawing the free molecules together, and followed each saddle down on both sides. Isomers of one complex are taken to interconvert freely.", "structures": "The lowest few forms of each molecule and the lowest path's saddles were relaxed in ωB97X-D3(BJ), in def2-TZVP with def2-SVP on C and H. So were that path's intermediates, and the reactants' complex and the deepest one where the potential binds them by over 34 kJ/mol, in one whole spin. That functional also gave the harmonic vibrations (by finite differences), the dipoles, the Mayer bond orders and the Hirshfeld charges, whose free atoms are spherical, spin-restricted Hartree–Fock ones.", "energies": "Single points on those structures in def2-TZVPD, with no counterpoise correction. ωB97M-V is the main method, and each molecule has the spin that is lowest in it. Open shells are unrestricted, and so is a singlet saddle, pair's complex or molecule with a partly filled d shell, where ωB97X-D3(BJ) finds that lower. Those states were tested for stability only in that functional, from which the others start. The d⁰ molecules of Cr, Ru and Os were tested too, unless a doubt says otherwise, but are taken as open shells only where all four functionals prefer that by 8 kJ/mol or more, since exact exchange favours it. Other singlet molecules are restricted and untested. r²SCAN has no exact exchange, and usually puts barriers too low. Spin–orbit coupling is left out, but for the levels of free O, OH and halogen atoms, which are from separate first-order PBE0 runs in our DFT code.", "CCSD(T)": "On restricted Hartree–Fock orbitals with a frozen core, in def2-TZVPP, plus MP2's change on going to def2-QZVPP. It isn't extrapolated to a complete basis. Transition metals' outer s and p shells, and the d shells of Ga to Br and In to I, are correlated in these valence bases with no counterpoise correction, which overbinds their saddles and complexes (by up to 26 kJ/mol, or 39%, in a few tests in MP2).", "thermal_terms": "Ideal gases at 1 bar, of rigid rotors with unscaled harmonic vibrations, each in one conformer. The entropy of modes under about 100 cm⁻¹ is damped by Grimme's formula. All the methods share these terms.", "rates": "Transition-state theory from the free reactants over each saddle, with Eckart's tunnelling. That is in series with their meeting, as hard spheres 5 Å across, and with the products' parting, by detailed balance with such a meeting (or for a single product, with its falling apart at kT/h). They're forward rates, in the limit of high pressure, with any complex in a steady state. An error of 10 kJ/mol changes one eightfold at 300 °C. The shared entropies' error can be tenfold too, and isn't in the spread."}, "known_errors": ["Against measurements on small molecules, ωB97M-V missed three of our five marks. Its reaction enthalpies are off by 7 kJ/mol on average (8%) in 27 cases with no transition metal, which passed, and by 20 (24%) in 14 with one, which missed. Its 16 rates of abstraction are off threefold on average, which passed. Its 12 other rates are off twentyfold, and their changes between like cases by 106%, which missed. The worst are its only two of transition metals: Ti(NMe2)4 with NH3 is ten million times too slow, for no known reason, and Fe(CO)4 with H2, which changes spin, 20,000 times too fast. Its 20 activation energies are off by 7 kJ/mol (42%), which missed. In that order CCSD(T), which lacks that Ti case, is off by 6%, 16%, elevenfold, eightfold and 21%. Four more cases have no calculated rate. Nearly all the rates are of silanes and germanes, and none is of Mo, W, Ru, Rh or Ir, nor of an exchange between centres, a silylation, an addition to an oxo or a transfer of O.", "In 47 random cases with a rate, most of them small, a separate search from other random starts gave one over ten times higher in 1 (2%), by 300,000 times, and over ten times lower in 2.", "DFT refines only the potential's lowest saddle for a stage, unless that fails. "], "molecules": {"Ta(CH3)3Cl2": {"spin": "singlet", "reacting_bonds": ["Ta–C 2.14 Å, order 1.10"], "charges_e": ["Ta +0.68"], "dipole_D": 0.05, "symmetry_number": 6}, "HCOOH": {"spin": "singlet", "reacting_bonds": ["H–O 0.97 Å, order 0.95"], "dipole_D": 1.52, "symmetry_number": 1}, "Ta(HCOO)(CH3)2Cl2": {"spin": "singlet", "reacting_bonds": ["Ta–O 2.05 Å, order 0.78; summed over that group's 2 donor atoms, 1.04"], "charges_e": ["Ta +0.70"], "dipole_D": 0.41, "symmetry_number": 1}, "CH4": {"spin": "singlet", "reacting_bonds": ["H–C 1.10 Å, order 1.00"], "dipole_D": 0.0, "symmetry_number": 12}}, "reaction_enthalpy_at_298_K_kJ_mol": {"ωB97M-V": -147.0, "PW6B95-D3(BJ)": -146.0, "PBE0-D3(BJ)": -135.7, "r²SCAN-D4": -149.8, "CCSD(T)": -150.1, "range": "14.4 kJ/mol, 10% of their mean size", "signs": "agree"}, "of_which_zero_point_kJ_mol": -1.0, "reaction_entropy_at_298_K_J_mol_K": -25.5, "ωB97M-V_reaction_free_energy_at_1_bar_kJ_mol": {"100 °C": -137.5, "200 °C": -135.1, "300 °C": -132.6, "400 °C": -130.1}, "paths": [{"whole_spin": "singlet", "tries": 128, "path": "The lowest found. A lower one may exist.", "stages": [{"saddle_between": "the reactants' complex and the products' complex, by descents on the potential, whose saddle is like this one", "imaginary_mode_cm-1": "730i", "enthalpy_over_the_free_reactants_at_298_K_kJ_mol": {"ωB97M-V": 3.6, "PW6B95-D3(BJ)": 7.3, "PBE0-D3(BJ)": 3.5, "r²SCAN-D4": -5.6, "CCSD(T)": -0.7, "range": "12.9 kJ/mol, of values near zero", "signs": "differ"}, "of_which_zero_point_kJ_mol": 1.9, "entropy_at_298_K_J_mol_K": -199.8, "parting": ["Ta–C 2.37 Å, order 0.73", "H–O 1.14 Å, order 0.59"], "forming": ["Ta–O 2.19 Å, order 0.48", "H–C 1.49 Å, order 0.35"], "charge_on_the_first_reactants_atoms_e": -0.07, "structure_Å": "Ta 0.00 0.00 0.00; C 1.97 -0.73 0.51; H 1.83 -1.57 1.20; H 2.66 -1.04 -0.29; H 2.43 0.10 1.07; C -1.51 0.08 -1.55; H -2.32 -0.61 -1.25; H -1.90 1.11 -1.48; H -1.24 -0.14 -2.59; C 0.09 -2.15 -1.01; H -0.49 -2.32 -0.08; H 0.94 -2.84 -0.92; H -0.57 -2.49 -1.81; Cl -1.23 -0.74 1.80; Cl 0.05 2.19 0.77; O 1.16 0.94 -1.59; C 1.62 0.35 -2.60; H 2.19 0.94 -3.34; O 1.47 -0.88 -2.83; H 0.86 -1.31 -1.97"}], "lowest_complexes_found": [{"what": "the reactants' complex", "enthalpy_over_the_free_reactants_at_298_K_kJ_mol": {"ωB97M-V": -39.7, "PW6B95-D3(BJ)": -32.3, "PBE0-D3(BJ)": -32.6, "r²SCAN-D4": -36.5, "range": "7.4 kJ/mol, 21% of their mean size", "signs": "agree"}, "entropy_at_298_K_J_mol_K": -165.2, "parting": ["Ta–C 2.16 Å, order 1.10", "H–O 0.99 Å, order 0.89"], "forming": ["Ta–O 2.48 Å, order 0.22", "H–C 3.45 Å, order 0.00"], "other_bonds_between_the_two": ["Cl–H 2.14 Å, order 0.12"], "charge_on_the_first_reactants_atoms_e": -0.13}]}], "rates": {"°C": [100, 200, 300, 400], "log10_rate_constant_cm3_per_molecule_and_s": {"ωB97M-V": [-17.1, -16.8, -16.5, -16.3], "PW6B95-D3(BJ)": [-17.6, -17.2, -16.9, -16.6], "PBE0-D3(BJ)": [-17.1, -16.8, -16.5, -16.3], "r²SCAN-D4": [-16.0, -15.9, -15.7, -15.6], "CCSD(T)": [-16.6, -16.3, -16.1, -16.0], "range": [1.6, 1.3, 1.2, 1.0]}, "ωB97M-V_log10_chance_per_collision": [-7.7, -7.4, -7.2, -7.0], "ωB97M-V_limited_at_300_°C_by": "a saddle", "ωB97M-V_tunnelling_factor_at_the_highest_saddle": [1.3, 1.2, 1.1, 1.1]}, "run_times": ["search over shapes, conformers and spins, with the learned potential OrbMol-v2, 4 runs (5 to 15 atoms): 9 to 43 s each on 4 vCPUs (AMD EPYC, Intel Xeon).", "ωB97X-D3(BJ) relaxations and vibrations, and single points in four functionals, in PySCF, 2 runs (15 atoms): 556 to 1,972 s each on 8 vCPUs (AMD EPYC).", "ωB97X-D3(BJ) relaxations and vibrations, and single points in four functionals, in PySCF, 2 runs (5 atoms): 15 to 63 s each on 4 vCPUs (AMD EPYC).", "search for a reaction's path, with the learned potential OrbMol-v2, 2 runs (20 atoms): 596 to 971 s each on 16 vCPUs (AMD EPYC, Intel Xeon).", "ωB97X-D3(BJ) saddle search and vibrations, and single points in four functionals, in PySCF (20 atoms): 1,306 s on 8 vCPUs (AMD EPYC).", "ωB97X-D3(BJ) relaxation of a complex, its vibrations, and single points in four functionals, in PySCF (20 atoms): 2,172 s on 8 vCPUs (AMD EPYC).", "CCSD(T) in a triple-zeta basis, and MP2 in that and a quadruple-zeta one, in PySCF, 2 runs (15 to 20 atoms): 2,672 to 9,422 s each on 32 vCPUs (AMD EPYC, Intel Xeon).", "CCSD(T) in a triple-zeta basis, and MP2 in that and a quadruple-zeta one, in PySCF (15 atoms): 2,307 s on 16 vCPUs (AMD EPYC).", "CCSD(T) in a triple-zeta basis, and MP2 in that and a quadruple-zeta one, in PySCF, 2 runs (5 atoms): 7 to 26 s each on 4 vCPUs (AMD EPYC)."]}